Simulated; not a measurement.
{"material": "Fm-3m Mg₂Si(111) on P6₃mc CdSe(0001)A", "family": "junctions of semiconductors and insulators", "design": {"substrate": "CdSe", "film": "Mg2Si", "fit": 1}, "method": "One abrupt interface between two stoichiometric slabs in vacuum, at 0 K, with the film strained to the substrate. Indices are on the axes of each space group's standard setting. Each crystal was relaxed beforehand in r²SCAN+rVV10 in VASP. The learned potential PET-MAD ranked its faces and endings, and with D3 chose the arrangement, and but for magnetic metals and some other magnets set the film's thinning and inner displacements and each slab's far face, which DFT holds as they are. r²SCAN+rVV10 in our DFT code (PAW, 480 eV, dipole correction) relaxed up to 6 Å on each side of the interface, and the same atoms of each slab alone, for up to three pairs of endings. The values are those of the pair with the highest work of separation less the cost of its two cuts, which is the potential's less what the bare slabs gain in DFT. Band edges are those of the unstrained bulk crystals in HSE06, plus any spin–orbit shift from r²SCAN in VASP, lined up by the atoms' potentials in each slab's middle, and followed to the interface along any field there.", "check_against_measurements": {"summary": "The valence offsets were compared with published measurements on 103 pairs, whatever face was measured, and the conduction offsets on 40, many of them derived from measured gaps. They were 0.91 and 0.93 eV off (root mean square). Half of the valence offsets were within 0.38 eV, but 19 missed by over 1 eV, and the worst by 3.9 eV. Sorted afterwards, those with a face that is said to be made neutral by a partly filled plane, or with a warning of a field, did no better than predicting no change, and those with a gap of over 6 eV were about 1.2 eV off. The work and the dipole are unchecked. About a fifth of the library was added after this comparison: most of its magnets, ordered alloys and semimetals, every crystal of over 24 atoms, and those with Pr, Nd or a noble gas.", "properties": {"valence offset": {"bar": "missed, with a mean error in a change of 0.92 eV, against a bar of 0.35 and 1.76 for predicting no change", "least_change_taken_as_resolved": "0.95 eV"}, "conduction offset": {"bar": "missed, with a mean error in a change of 0.70 eV, against a bar of 0.35 and 1.42 for predicting no change", "least_change_taken_as_resolved": "0.95 eV"}}}, "known_limit": "Our DFT code often warns that a k-mesh, which is shifted off Γ, lacks the crystal's symmetry. For 107 bulk crystals with that warning, the HSE06 gaps were within 0.1 eV of VASP's. Its effect on the slabs is untested.", "warnings": ["Nothing tests how far the two crystals would react in time, or whether this interface could be grown. Other faces, endings or oxygen contents can give very different values."], "caution": "Some of these results are doubtful; see the notes after them.", "substrate": {"formula": "CdSe", "space_group": "P6_3mc", "lattice_lengths_A": [4.328, 4.328, 7.049], "face": "(0001)A", "cells_in_the_ending": 4, "outer_planes_before_relaxing": "Cd₃, Se₄ at 0.9 Å", "on_the_relaxed_bare_face": "each element's outermost atom lies at a depth of 0.0 Å for Se and 0.0 Å for Cd", "hse06_gap_eV": 1.46, "r2scan_rvv10_gap_without_spin_orbit_coupling_eV": 1.08, "spin_orbit_coupling_included": true, "bare_ionisation_energy_eV": 5.75, "bare_electron_affinity_eV": 4.29}, "film": {"formula": "Mg2Si", "space_group": "Fm-3m", "lattice_lengths_A": [6.322, 6.322, 6.322], "face": "(111)", "cells_in_the_ending": 1, "outer_planes_before_relaxing": "Mg, Si at 0.9 Å, Mg at 1.8 Å", "on_the_relaxed_bare_face": "each element's outermost atom lies at a depth of 0.0 Å for Mg and 0.8 Å for Si", "note": "The lattice lengths are the unstrained crystal's, and the bare levels the strained film's.", "hse06_gap_eV": 0.54, "r2scan_rvv10_gap_without_spin_orbit_coupling_eV": 0.4, "spin_orbit_coupling_included": false, "bare_ionisation_energy_eV": 3.09, "bare_electron_affinity_eV": 2.56}, "fit": "4 cells of Mg₂Si(111) on 4 of CdSe(0001)A, with [01-1] along [11-20], in 64.9 Å² and 140 atoms; the film is strained by −3.2% and −3.2% in the plane and +1.7% along its normal", "values": {"valence_offset_eV": 1.44, "conduction_offset_eV": 0.52, "work_of_separation_J_per_m2": 1.12, "shortest_distance_across_A": 2.61, "interface_dipole_eV": -1.22, "alignment": "staggered (type II), with the lower conduction edge in CdSe and the higher valence edge in Mg₂Si"}, "standard_errors": {"valence_offset_eV": 0.2, "conduction_offset_eV": 0.2, "interface_dipole_eV": 0.2}, "definitions": {"valence_offset_eV": "The film's valence edge less the substrate's.", "conduction_offset_eV": "The film's conduction edge less the substrate's.", "work_of_separation_J_per_m2": "The energy to part the interface into two relaxed slabs, with the film still strained.", "shortest_distance_across_A": "The shortest distance between an atom of the substrate and one of the film.", "interface_dipole_eV": "How far joining raises the film's levels against the substrate's, from where a common vacuum level puts them.", "standard_errors": "Rough allowances for tied endings, a field in a slab, charge in r²SCAN's bands or a semimetal's gap on the k-mesh. They aren't statistical, and leave out the method's own error."}, "search": ["the learned potential PET-MAD, with D3's dispersion, relaxed 32 placings of 2 pairs of endings, and has a work of separation of 1.30 J/m² for this one", "CdSe(0001)A is made neutral by a partly filled outer plane, and ends, before relaxing and in 4 cells of its face, in Cd₃, Se₄ at 0.9 Å", "Mg₂Si ends, before relaxing and in one cell of its face, in Mg, Si at 0.9 Å, Mg at 1.8 Å"], "other_endings": ["in the same DFT with CdSe ending in Se, Cd₄ at 2.7 Å, which ranks 0.78 J/m² behind: valence offset +1.47 eV, conduction offset +0.55 eV, dipole −1.63 eV and work of separation 0.63 J/m², with a bare ionisation energy of 6.20 eV for CdSe and Si–Se nearest across (its joined cell's furthest atom, of Cd, moved 1.38 Å; less sure, for a field in a slab, charge in r²SCAN's own bands, a rearranged joined cell and a rearranged bare slab)"], "bonding": "shortest distance across 2.61 Å (Mg–Se, the film's atom first); contacts within 1.17 times their covalent radii and 0.7 Å of both atoms' shortest: Mg–Se 6.2 per nm² at 2.61–2.68 Å, Si–Cd 4.6 per nm² at 2.76–2.77 Å, Mg–Cd 13.9 per nm² at 3.14–3.25 Å", "structure": {"cell_A": [[8.657, 0.0, 0.0], [-4.328, 7.497, 0.0], [0.0, 0.0, 64.0]], "symbols": "Cd Se Se Se Se Cd Cd Cd Cd Se Se Se Se Cd Cd Cd Cd Se Se Se Se Cd Cd Cd Cd Se Se Se Se Cd Cd Cd Cd Se Se Se Se Cd Cd Cd Cd Se Se Se Se Cd Cd Cd Cd Se Se Se Se Cd Cd Cd Mg Si Mg Mg Si Mg Mg Si Mg Mg Si Mg Mg Si Mg Mg Si Mg Mg Si Mg Mg Si Mg Mg Si Mg Mg Si Mg Mg Si Mg Mg Si Mg Mg Si Mg Mg Si Mg Mg Si Mg Mg Si Mg Mg Si Mg Mg Si Mg Mg Si Mg Mg Si Mg Mg Si Mg Mg Si Mg Mg Si Mg Mg Si Mg Mg Si Mg Mg Si Mg Mg Si Mg Mg Si Mg", "substrate_atoms": 56, "positions_from_the_learned_potential_A": [[6.49, 3.73, 7.63], [6.5, 1.34, 8.66], [4.42, 4.94, 8.66], [2.17, 1.25, 8.42], [-0.09, 4.95, 8.64], [2.17, 6.24, 9.32], [4.15, 2.38, 9.63], [-2.16, 6.46, 9.63], [0.19, 2.4, 9.63], [2.16, 6.25, 12.04], [4.32, 2.49, 12.25], [-2.16, 6.26, 12.25], [0.01, 2.49, 12.25], [6.49, 1.25, 13.05], [4.33, 5.0, 13.05], [2.16, 1.25, 13.05], [0.0, 5.0, 13.05], [6.49, 1.25, 15.71], [4.33, 5.0, 15.71], [2.16, 1.25, 15.71], [0.0, 5.0, 15.71], [2.16, 6.25, 16.58], [4.33, 2.5, 16.58], [-2.16, 6.25, 16.58], [0.0, 2.5, 16.58], [2.16, 6.25, 19.23], [4.33, 2.5, 19.23], [-2.16, 6.25, 19.23], [0.0, 2.5, 19.23], [6.49, 1.25, 20.1], [4.33, 5.0, 20.1], [2.16, 1.25, 20.1], [0.0, 5.0, 20.1], [6.49, 1.25, 22.75], [4.33, 5.0, 22.75], [2.16, 1.25, 22.75], [0.0, 5.0, 22.75], [2.16, 6.25, 23.63], [4.33, 2.5, 23.63], [-2.16, 6.25, 23.63], [0.0, 2.5, 23.63], [2.16, 6.23, 26.28], [4.33, 2.49, 26.31], [-2.17, 6.22, 26.31], [-0.02, 2.5, 26.31], [6.49, 1.23, 27.12], [4.31, 4.99, 27.12], [2.16, 1.23, 27.03], [0.01, 5.0, 27.12], [6.47, 1.02, 29.79], [4.14, 5.05, 29.79], [2.14, 1.21, 29.75], [0.13, 5.04, 29.79], [4.43, 2.52, 30.49], [-2.19, 6.07, 30.49], [-0.14, 2.52, 30.49], [6.47, 3.7, 56.37], [4.3, 2.45, 55.59], [6.47, 1.2, 54.58], [4.3, 2.45, 52.8], [6.47, 1.2, 51.84], [6.47, 3.7, 50.92], [6.47, 1.2, 49.09], [6.47, 3.7, 48.15], [4.3, 2.45, 47.2], [6.47, 3.7, 45.38], [4.3, 2.45, 44.44], [6.47, 1.2, 43.49], [4.3, 2.45, 41.67], [6.47, 1.2, 40.72], [6.47, 3.7, 39.78], [6.47, 1.2, 37.95], [6.47, 3.7, 37.01], [4.31, 2.45, 36.07], [6.47, 3.7, 34.2], [4.32, 2.46, 33.3], [6.47, 1.05, 32.39], [-0.03, 7.45, 56.37], [-2.19, 6.2, 55.59], [-0.03, 4.95, 54.58], [-2.19, 6.2, 52.8], [-0.03, 4.95, 51.84], [-0.03, 7.45, 50.92], [-0.03, 4.95, 49.09], [-0.03, 7.45, 48.15], [-2.19, 6.2, 47.2], [-0.03, 7.45, 45.38], [-2.19, 6.2, 44.44], [-0.03, 4.95, 43.49], [-2.19, 6.2, 41.67], [-0.03, 4.95, 40.72], [-0.03, 7.45, 39.78], [-0.03, 4.95, 37.95], [-0.04, 7.46, 37.04], [-2.19, 6.19, 36.07], [-0.03, 7.45, 34.29], [-2.19, 6.19, 33.3], [0.11, 5.03, 32.39], [2.14, 3.7, 56.37], [-0.03, 2.45, 55.59], [2.14, 1.2, 54.58], [-0.03, 2.45, 52.8], [2.14, 1.2, 51.84], [2.14, 3.7, 50.92], [2.14, 1.2, 49.09], [2.14, 3.7, 48.15], [-0.03, 2.45, 47.2], [2.14, 3.7, 45.38], [-0.03, 2.45, 44.44], [2.14, 1.2, 43.49], [-0.03, 2.45, 41.67], [2.14, 1.2, 40.72], [2.14, 3.7, 39.78], [2.14, 1.2, 37.95], [2.14, 3.69, 37.04], [-0.03, 2.45, 36.07], [2.14, 3.7, 34.29], [-0.03, 2.46, 33.3], [2.15, 1.2, 32.4], [4.3, 7.45, 56.37], [2.14, 6.2, 55.59], [4.3, 4.95, 54.58], [2.14, 6.2, 52.8], [4.3, 4.95, 51.84], [4.3, 7.45, 50.92], [4.3, 4.95, 49.09], [4.3, 7.45, 48.15], [2.14, 6.2, 47.2], [4.3, 7.45, 45.38], [2.14, 6.2, 44.44], [4.3, 4.95, 43.49], [2.14, 6.2, 41.67], [4.3, 4.95, 40.72], [4.3, 7.45, 39.78], [4.3, 4.95, 37.95], [4.31, 7.46, 37.04], [2.14, 6.2, 36.12], [4.31, 7.45, 34.29], [2.14, 6.2, 33.5], [4.17, 5.03, 32.38]], "relaxed_positions_A": [[6.49, 3.73, 7.63], [6.5, 1.34, 8.66], [4.42, 4.94, 8.66], [2.17, 1.25, 8.42], [-0.09, 4.95, 8.64], [2.17, 6.24, 9.32], [4.15, 2.38, 9.63], [-2.16, 6.46, 9.63], [0.19, 2.4, 9.63], [2.16, 6.25, 12.04], [4.32, 2.49, 12.25], [-2.16, 6.26, 12.25], [0.01, 2.49, 12.25], [6.49, 1.25, 13.05], [4.33, 5.0, 13.05], [2.16, 1.25, 13.05], [0.0, 5.0, 13.05], [6.49, 1.25, 15.71], [4.33, 5.0, 15.71], [2.16, 1.25, 15.71], [0.0, 5.0, 15.71], [2.16, 6.25, 16.58], [4.33, 2.5, 16.58], [-2.16, 6.25, 16.58], [0.0, 2.5, 16.58], [2.16, 6.25, 19.23], [4.33, 2.5, 19.23], [-2.16, 6.25, 19.23], [0.0, 2.5, 19.23], [6.49, 1.25, 20.1], [4.33, 5.0, 20.1], [2.16, 1.25, 20.1], [0.0, 5.0, 20.1], [6.49, 1.25, 22.75], [4.33, 5.0, 22.75], [2.16, 1.25, 22.75], [0.0, 5.0, 22.75], [2.16, 6.25, 23.63], [4.33, 2.5, 23.63], [-2.16, 6.25, 23.63], [0.0, 2.5, 23.63], [2.15, 6.24, 26.26], [4.33, 2.5, 26.28], [-2.18, 6.23, 26.28], [-0.02, 2.5, 26.28], [6.48, 1.24, 27.15], [4.31, 5.0, 27.15], [2.15, 1.24, 27.07], [-0.0, 5.0, 27.14], [6.48, 1.02, 29.78], [4.14, 5.05, 29.79], [2.15, 1.21, 29.75], [0.14, 5.04, 29.78], [4.43, 2.53, 30.54], [-2.18, 6.07, 30.54], [-0.13, 2.52, 30.53], [6.47, 3.71, 56.41], [4.31, 2.46, 55.63], [6.47, 1.21, 54.62], [4.31, 2.46, 52.84], [6.47, 1.21, 51.88], [6.47, 3.71, 50.96], [6.47, 1.21, 49.13], [6.47, 3.71, 48.19], [4.31, 2.46, 47.25], [6.47, 3.71, 45.42], [4.31, 2.46, 44.48], [6.47, 1.21, 43.54], [4.31, 2.46, 41.71], [6.47, 1.21, 40.77], [6.47, 3.71, 39.82], [6.47, 1.21, 38.0], [6.47, 3.71, 37.04], [4.31, 2.46, 36.11], [6.47, 3.71, 34.21], [4.32, 2.46, 33.3], [6.48, 1.05, 32.4], [-0.02, 7.46, 56.41], [-2.19, 6.21, 55.63], [-0.02, 4.96, 54.62], [-2.19, 6.21, 52.84], [-0.02, 4.96, 51.88], [-0.02, 7.46, 50.96], [-0.02, 4.96, 49.13], [-0.02, 7.46, 48.19], [-2.19, 6.21, 47.25], [-0.02, 7.46, 45.42], [-2.19, 6.21, 44.48], [-0.02, 4.96, 43.54], [-2.19, 6.21, 41.71], [-0.02, 4.96, 40.77], [-0.02, 7.46, 39.82], [-0.02, 4.96, 38.0], [-0.04, 7.46, 37.07], [-2.19, 6.2, 36.11], [-0.02, 7.46, 34.31], [-2.18, 6.2, 33.3], [0.12, 5.04, 32.4], [2.14, 3.71, 56.41], [-0.02, 2.46, 55.63], [2.14, 1.21, 54.62], [-0.02, 2.46, 52.84], [2.14, 1.21, 51.88], [2.14, 3.71, 50.96], [2.14, 1.21, 49.13], [2.14, 3.71, 48.19], [-0.02, 2.46, 47.25], [2.14, 3.71, 45.42], [-0.02, 2.46, 44.48], [2.14, 1.21, 43.54], [-0.02, 2.46, 41.71], [2.14, 1.21, 40.77], [2.14, 3.71, 39.82], [2.14, 1.21, 38.0], [2.14, 3.69, 37.07], [-0.03, 2.46, 36.11], [2.15, 3.7, 34.3], [-0.03, 2.46, 33.29], [2.15, 1.21, 32.43], [4.31, 7.46, 56.41], [2.14, 6.21, 55.63], [4.31, 4.96, 54.62], [2.14, 6.21, 52.84], [4.31, 4.96, 51.88], [4.31, 7.46, 50.96], [4.31, 4.96, 49.13], [4.31, 7.46, 48.19], [2.14, 6.21, 47.25], [4.31, 7.46, 45.42], [2.14, 6.21, 44.48], [4.31, 4.96, 43.54], [2.14, 6.21, 41.71], [4.31, 4.96, 40.77], [4.31, 7.46, 39.82], [4.31, 4.96, 38.0], [4.32, 7.46, 37.07], [2.14, 6.21, 36.16], [4.31, 7.46, 34.3], [2.15, 6.21, 33.52], [4.17, 5.04, 32.4]], "largest_force_eV_per_A": 0.012}, "notes_on_the_results": {"warnings": ["The slab of CdSe carries a field, by which its levels are put 0.25 eV lower at the interface than in its middle. The values are less sure for that.", "CdSe's bare levels, and so the dipole, are those of its partly filled plane, and may be far from a real surface's. So may the line-up, where the crystals hardly bond.", "In r²SCAN's narrower gaps the two crystals' bands overlap, so charge that passes between them may make the offsets too small."]}, "run_times": ["structure search with the learned potential PET-MAD and D3 (140 atoms): 173 s on 16 vCPUs (AMD EPYC).", "r²SCAN+rVV10 potentials and edges of a bulk crystal in our DFT code, 2 runs (3 to 4 atoms): 5 to 6 s each on 16 vCPUs (AMD EPYC).", "HSE06 band edges of a bulk crystal in our DFT code, 2 runs (3 to 4 atoms): 7 to 26 s each on 16 vCPUs (AMD EPYC, Intel Xeon).", "r²SCAN+rVV10 relaxation of a slab in our DFT code, 5 runs (56 to 140 atoms): 51 to 686 s each on 16 vCPUs (AMD EPYC, Intel Xeon).", "r²SCAN+rVV10 single point of a slab in our DFT code, 5 runs (56 to 140 atoms): 72 to 507 s each on 16 vCPUs (Intel Xeon)."]}